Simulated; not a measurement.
{"formula": "Ra3TcO6", "space_group": "C2/m", "property": "orbital make-up of the electronic states", "method": {"name": "r²SCAN, with Löwdin's projections of the states", "program": "our DFT code", "known_error": "In our tests on 61 crystals, our DFT code and VASP agreed within 0.05 eV on a centre and 1 point on a share nine times in ten, but another choice of orbitals often changes a share by 10 to 60% of itself, and typically moves a centre by 0.1 eV, or by 0.3 for an early metal's d and 0.7 for a metal's p."}, "notes": ["Our DFT code projects the states on free atoms' orbitals, made orthogonal by Löwdin's method, and our own script averages over energy, so counts and shares are approximate.", "A shell's centre is the mean energy of the middle 80% of its filled states, over all its element's atoms, and its marks are the means around their 10% and 90% points. Its count includes its share of the bonds, so a formally empty shell has one too.", "What a shell has below the lowest energy that is counted, as in the 2s bands of N, O and F, is left out, so its count can be short.", "Energies are from the valence-band top, and states are counted down to −12 eV. A shell may have gaps between its marks, so its centre is a mean and needn't be a level. Weight in a distant band can pull a mark far out, and the centre too.", "The shares of the highest filled and the lowest empty state are means over any states that are degenerate with them. Those within 0.3 eV can differ, since a flatter band nearby can outweigh that state.", "The rest of the states lies in shells that aren't named, such as most elements' outer s, or in no orbital, as between the atoms. Most metals' empty p shells aren't projected on, so their neighbours' counts and shares take in part of that weight.", "The empty d shell of Ra is projected on for the shares, and not for the counts.", "The d shell of Ra is wide enough to take in part of the neighbours' states, so its weight in the filled states can be too high.", "The values leave out spin–orbit coupling.", "The remaining notes are on the crystal's structure and ground state.", "Nearly all the compounds of Ra from which the hull is built are copies of like elements' compounds, so a missing competing phase is likelier than usual.", "r²SCAN can choose the wrong magnetic order, or give one to a crystal that really has none."], "caution": "The crystal's structure or ground state is in some doubt; see the notes after the results.", "structure": {"cell": {"a": 10.638, "b": 6.22, "c": 6.492, "beta": 123.51}, "sites": [["Ra", "2a", 0, 0, 0], ["Ra", "4i", 0.2396, 0, 0.722], ["Tc", "2d", 0, 0.5, 0.5], ["O", "4i", 0.3026, 0, 0.2196], ["O", "8j", 0.0543, 0.2775, 0.3491]], "relaxed_in": "r²SCAN", "starting_structure": "a guess, made by putting other elements into another crystal's structure, with its cell estimated from like compounds, by learned potentials and a fit to DFT's volumes"}, "values": {"filled_shells": {"Tc 4d": {"electrons_per_atom": 4.4, "centre_eV": -5.27, "lower_mark_eV": -6.1, "upper_mark_eV": -1.7}, "O 2p": {"electrons_per_atom": 5.1, "centre_eV": -3.18, "lower_mark_eV": -5.9, "upper_mark_eV": -1.8}}, "shares_within_0.3_eV_of_the_valence_band_top_percent": {"Tc 4d": 51, "O 2p": 38, "Ra 6d": 8, "the rest": 4}, "shares_within_0.3_eV_of_the_conduction_band_bottom_percent": {"Tc 4d": 56, "O 2p": 29, "Ra 6d": 11, "the rest": 3}, "shares_of_the_highest_filled_state_percent": {"Tc 4d": 49, "O 2p": 42, "Ra 6d": 4, "the rest": 5}, "shares_of_the_lowest_empty_state_percent": {"Tc 4d": 59, "O 2p": 20, "Ra 6d": 17, "the rest": 3}}, "ground_state": {"method": "r²SCAN", "program": "our DFT code", "energy_above_hull_meV_per_atom": 0, "magnetic_order": "antiferromagnetic", "kind_of_order_is_decided_in_this_method": false}, "notes_on_the_results": {"notes": ["The remaining notes are on the crystal's structure and ground state.", "The magnetic order is undecided, since the lowest states are too close to rank with confidence.", "In its magnetic order, a distortion shifts atoms by up to 0.02 Å, which is averaged out in the structure that is given.", "Without a U, the gap in r²SCAN of a compound with moments on an open d shell can be several times too narrow."]}, "run_times": {"this_property": ["Our DFT code, r²SCAN single point with density of states, 2 runs (20 atoms, 144 k-points, 567-point k-mesh for the density of states, spin-polarised): 7.3 to 8.3 min each on 16 vCPUs (Intel Xeon).", "Of these, the runs added for the analysis of the shells (methods run: r²SCAN) used 2.2 vCPU-hours.", "Of these, the runs added for the analysis of the band edges (methods run: r²SCAN) used 1.9 vCPU-hours.", "A calculation may also rest on runs that weren't added for it."]}}